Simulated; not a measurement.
{"formula": "Na2SiSe4", "space_group": "C2/m", "property": "band gap", "method": {"name": "HSE06, without phonons or spin–orbit coupling, but for the values that name the coupling", "program": "dft", "known_error": "In our tests on 150 semiconductors to which it gave 1 to 4 eV, HSE06 missed the measured gap by 0.3 eV on average, and was up to about 1 eV too narrow in ionic ones."}, "notes": ["HSE06's band edges were sought on its k-mesh, at points where the ground state's bands lie at or near their edges, and where its own levels pointed to a narrower gap. So a place that symmetry doesn't fix is usually taken from those bands, and is only rough.", "Coordinates of k are in the reciprocal axes of the conventional cell."], "values": {"band_gap_eV": 1.74, "gap_type": "indirect", "valence_top_at": "Γ", "conduction_bottom_at": "zone-boundary point k = (1, 0, −0.5)", "least_direct_gap_eV": 2.08, "least_direct_gap_at": "near k = (0.65, 0, −0.15)", "band_gap_with_spin_orbit_eV": 1.74}, "structure": {"cell": {"a": 12.907, "b": 7.238, "c": 9.018, "beta": 119.25}, "sites": [["Na", "4i", 0.1149, 0, 0.3622], ["Na", "4i", 0.3599, 0, 0.2104], ["Si", "4i", 0.3293, 0, 0.7647], ["Se", "4i", 0.1424, 0, 0.7048], ["Se", "4i", 0.3834, 0, 0.5684], ["Se", "8j", 0.1064, 0.248, 0.0563]], "relaxed_in": "r²SCAN+rVV10", "starting_structure": "a guess, made by putting other elements into another crystal's structure, and relaxing or resizing it with learned potentials"}, "ground_state": {"method": "r²SCAN+rVV10", "program": "dft", "energy_above_hull_meV_per_atom": 68, "band_gap_eV": 1.19, "magnetic_order": "none"}, "notes_on_the_results": {"notes": ["Spin–orbit coupling doesn't change the gap in r²SCAN on this structure, and so is taken not to change HSE06's."]}, "run_times": {"this_property": ["HSE06 single point with band energies (14 atoms, 45 k-points, bands at 6 k-points): 47 s on 16 vCPUs (Intel Xeon).", "r²SCAN single point, 2 runs (14 atoms): 21 s (30 k-points) and 32 s (100 k-points) on 4 vCPUs (Intel Xeon).", "r²SCAN single point with band energies, 2 runs (14 atoms, 30 k-points): 11 s (bands at 42 k-points) and 13 s (bands at 73 k-points) on 16 vCPUs (Intel Xeon).", "r²SCAN single point with band energies (14 atoms, 30 k-points, bands at 22 k-points): 27 s on 4 vCPUs (Intel Xeon).", "r²SCAN+SOC single point with band energies (14 atoms, 30 k-points, with a search for the band edges over many further k-points): 28 s on 16 vCPUs (Intel Xeon).", "Together these used 32 vCPU-minutes.", "Of these, the runs added for a study of the band edges with spin–orbit coupling (methods run: r²SCAN, r²SCAN+SOC) used 19 vCPU-minutes.", "A calculation may also rest on runs that weren't added for it."]}}